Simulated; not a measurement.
{"formula": "Ba2WMoO8", "space_group": "I-4", "property": "phonon spectrum", "method": {"name": "harmonic phonons by finite displacements in r²SCAN", "program": "The DFT code for the forces and phonopy 4.13 for the interpolation, with our own scripts for the force constants and sums", "known_error": "In our tests of r²SCAN on insulators without moments, the highest optical frequency at Γ, without any longitudinal shift, was typically 1.3% from the measured one (91 crystals) and the entropy at 298 K 1.2% (62), with nine in ten within about 6 and 4%, but one soft polar mode was 30% too low."}, "notes": ["The force constants are from frozen waves at 4 distinct wavevectors, on a superlattice that is at least 11 Å across.", "The LO–TO splitting is from Born charges and ε∞ found by perturbation theory with r²SCAN.", "The sums over the modes are given whether or not the crystal survives to each temperature, and leave out anharmonicity and thermal expansion.", "An instability between the calculated wavevectors could be missed, as could a weak one to a uniform strain.", "The Debye temperature is that of a Debye spectrum with the same mean frequency, and can lie far from the usual one, which rests on the sound waves.", "The dispersion's lines are in the reciprocal axes of the conventional cell, and run from Γ up to the wave that doubles the primitive cell. A point with * is interpolated, which is least sure for the lowest branches, and can make a real mode imaginary. At ζ = 0 the longitudinal modes have their shift for that direction.", "Wavevectors q are in the reciprocal axes of the conventional cell.", "The values leave out spin–orbit coupling.", "The remaining notes are on the crystal's structure and ground state.", "In a wide-gap oxide of Ti, V, Nb, Ta, Mo or W, the gap in r²SCAN is typically 0 to 15% below the measured edge of absorption, by our tests."], "values": {"has_imaginary_modes": false, "highest_frequency_cm-1": 940, "optical_frequencies_at_gamma_cm-1": [69, 79, 79, 101, 101, 105, 105, 121, 133, 139, 139, 153, 193, 193, 204, 275, 309, 309, 326, 327, 346, 356, 356, 375, 379, 799, 799, 805, 813, 813, 838, 905, 939], "frequencies_at_zone_boundary_cm-1": {"q = (0, 0, 1)": [45, 45, 65, 65, 78, 89, 89, 95, 115, 115, 120, 127, 152, 152, 165, 170, 174, 174, 310, 310, 323, 323, 337, 345, 360, 360, 373, 374, 795, 795, 817, 817, 868, 873, 906, 939], "q = (1/2, 0, 1/2)": [52, 64, 67, 75, 79, 90, 99, 104, 110, 113, 126, 130, 152, 153, 173, 175, 182, 201, 283, 314, 315, 328, 332, 340, 356, 364, 367, 370, 802, 802, 813, 815, 833, 897, 905, 939], "q = (1/2, 1/2, 0)": [53, 55, 65, 72, 83, 86, 90, 97, 108, 120, 127, 128, 147, 151, 173, 174, 187, 188, 290, 294, 316, 326, 344, 349, 353, 356, 369, 377, 808, 809, 822, 823, 850, 854, 905, 939]}, "dispersion_cm-1": {"(ζ, 0, 0)": {"ζ = 0": [0, 0, 0, 69, 79, 79, 101, 105, 105, 120, 121, 133, 139, 153, 168, 193, 194, 204, 275, 309, 326, 327, 327, 346, 356, 356, 375, 379, 799, 799, 805, 813, 838, 905, 907, 939], "ζ = 1/2*": [59, 61, 67, 71, 84, 90, 96, 105, 110, 112, 123, 132, 152, 159, 172, 173, 183, 196, 288, 309, 314, 329, 334, 342, 355, 360, 367, 370, 800, 804, 812, 820, 830, 897, 905, 939], "ζ = 1": [45, 45, 65, 65, 78, 89, 89, 95, 115, 115, 120, 127, 152, 152, 165, 170, 174, 174, 310, 310, 323, 323, 337, 345, 360, 360, 373, 374, 795, 795, 817, 817, 868, 873, 906, 939]}, "(ζ, ζ, 0)": {"ζ = 0": [0, 0, 0, 69, 79, 79, 101, 105, 105, 120, 121, 133, 139, 153, 168, 193, 194, 204, 275, 309, 326, 327, 327, 346, 356, 356, 375, 379, 799, 799, 805, 813, 838, 905, 907, 939], "ζ = 1/4*": [35, 45, 67, 74, 80, 86, 94, 100, 106, 123, 129, 134, 143, 160, 164, 178, 190, 204, 276, 307, 311, 336, 340, 340, 348, 357, 363, 384, 801, 809, 815, 817, 828, 893, 905, 939], "ζ = 1/2": [53, 55, 65, 72, 83, 86, 90, 97, 108, 120, 127, 128, 147, 151, 173, 174, 187, 188, 290, 294, 316, 326, 344, 349, 353, 356, 369, 377, 808, 809, 822, 823, 850, 854, 905, 939]}, "(0, 0, ζ)": {"ζ = 0": [0, 0, 0, 69, 79, 79, 101, 101, 105, 105, 131, 139, 139, 152, 153, 193, 193, 204, 297, 309, 309, 326, 327, 347, 356, 356, 379, 384, 799, 799, 813, 813, 838, 896, 905, 939], "ζ = 1/2*": [30, 30, 48, 72, 72, 83, 95, 95, 109, 109, 126, 142, 145, 145, 155, 185, 185, 191, 306, 309, 309, 330, 334, 341, 358, 358, 377, 380, 797, 797, 815, 815, 849, 889, 906, 939], "ζ = 1": [45, 45, 65, 65, 78, 89, 89, 95, 115, 115, 120, 127, 152, 152, 165, 170, 174, 174, 310, 310, 323, 323, 337, 345, 360, 360, 373, 374, 795, 795, 817, 817, 868, 873, 906, 939]}}, "density_of_states": {"bin_width_cm-1": 50, "percent_of_modes": [3, 18, 15, 14, 0, 3, 14, 11, 0, 0, 0, 0, 0, 0, 0, 2, 12, 3, 6]}, "mean_frequency_cm-1": 341, "mean_frequency_by_element_cm-1": {"Ba": 100, "W": 191, "Mo": 288, "O": 427}, "debye_temperature_of_the_mean_frequency_K": 655, "widest_gap_cm-1": 410, "branch_groups": [{"branches": 18, "range_cm-1": [0, 204], "kinetic_energy_percent": {"O": 43, "Ba": 33, "W": 13, "Mo": 11}}, {"branches": 10, "range_cm-1": [275, 385], "kinetic_energy_percent": {"O": 93}}, {"branches": 7, "range_cm-1": [795, 907], "kinetic_energy_percent": {"O": 86}}, {"branches": 1, "range_cm-1": [939, 940], "kinetic_energy_percent": {"O": 100}}], "zero_point_energy_meV_per_atom": 63.5, "vibrational_free_energy_meV_per_atom": {"50 K": 63, "100 K": 60, "200 K": 45, "298 K": 23, "600 K": -83, "1000 K": -278}, "vibrational_entropy_J_per_K_mol_atoms": {"50 K": 3.1, "100 K": 8.9, "200 K": 18.5, "298 K": 25.7, "600 K": 40.5, "1000 K": 52.6}, "isochoric_heat_capacity_J_per_K_mol_atoms": {"50 K": 5.7, "100 K": 11.1, "200 K": 16.5, "298 K": 19.3, "600 K": 22.9, "1000 K": 24.1}, "isochoric_specific_heat_at_298_K_J_per_g_K": 0.339, "mean_on_site_force_constant_N_per_m": {"Ba": 95, "W": 1044, "Mo": 953, "O": 250}, "rms_displacement_along_one_axis_at_298_K_Å": {"Ba": 0.097, "W": 0.091, "Mo": 0.092, "O": 0.122}, "rms_displacement_along_one_axis_at_0_K_Å": {"Ba": 0.038, "W": 0.033, "Mo": 0.038, "O": 0.065}, "rms_displacement_by_axis_at_298_K_Å": {"Ba": {"c": 0.091, "perpendicular to c": 0.1}, "W": {"c": 0.1, "perpendicular to c": 0.086}, "Mo": {"c": 0.1, "perpendicular to c": 0.087}, "O": {"c": 0.123, "perpendicular to c": 0.122}}}, "structure": {"cell": {"a": 5.63, "c": 12.722}, "sites": [["Ba", "2a", 0, 0, 0], ["Ba", "2c", 0, 0.5, 0.25], ["W", "2b", 0, 0, 0.5], ["Mo", "2d", 0, 0.5, 0.75], ["O", "8g", 0.1229, 0.2697, 0.8279], ["O", "8g", 0.1229, 0.7676, 0.4218]], "relaxed_in": "r²SCAN", "starting_structure": "a guess, made by putting other elements into another crystal's structure, and relaxing or resizing it with learned potentials"}, "ground_state": {"method": "r²SCAN", "program": "dft", "energy_above_hull_meV_per_atom": 0, "magnetic_order": "none"}, "notes_on_the_results": {"notes": ["The optical frequencies at Γ are without the shift of the longitudinal modes, which takes none above the highest.", "The zone's boundary is listed only where a wave doubles the cell. The softest mode there has 36% of its kinetic energy on Ba, 31% on W, 23% on O and 10% on Mo, and moves the atoms mostly perpendicular to c. O moves furthest."]}, "run_times": {"this_property": ["r²SCAN single point, 21 runs (12 atoms, 4×4×4 k-mesh): 13 to 19 s each on 4 vCPUs (AMD EPYC), summing to 5.6 min.", "r²SCAN single point, 64 runs (24 atoms, 32 k-points): 7 to 17 s each on 16 vCPUs, summing to 13 min.", "r²SCAN DFPT permittivity and Born charges with their ground state (12 atoms, 4×4×4 k-mesh, further k-points of its own for the field's response): 11 s on 16 vCPUs (AMD EPYC).", "phonopy, phonon spectrum and thermal properties from given force constants (12 atoms): 11 s on 4 vCPUs (Intel Xeon).", "phonopy, phonon density of states from given force constants (12 atoms): 6 s on 4 vCPUs (Intel Xeon).", "phonopy, phonon dispersion from given force constants (12 atoms): 1 s on 4 vCPUs (Intel Xeon).", "Together these used 3.8 vCPU-hours."]}}